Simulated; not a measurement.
{"material": "F-43m HoAuSn(110) on P2₁2₁2₁ BeO₂H₂(001)", "family": "junctions of semiconductors and insulators", "design": {"substrate": "BeO2H2", "film": "HoAuSn", "fit": 1}, "method": "One abrupt interface between two stoichiometric slabs in vacuum, at 0 K, with the film strained to the substrate. Indices are on the axes of each space group's standard setting. Each crystal was relaxed beforehand in r²SCAN+rVV10 in VASP. The learned potential PET-MAD ranked its faces and endings, and with D3 chose the arrangement, and but for magnetic metals and some other magnets set the film's thinning and inner displacements and each slab's far face, which DFT holds as they are. r²SCAN+rVV10 in our DFT code (PAW, 480 eV, dipole correction) relaxed up to 6 Å on each side of the interface, and the same atoms of each slab alone, for up to three pairs of endings. The values are those of the pair with the highest work of separation less the cost of its two cuts, which is the potential's less what the bare slabs gain in DFT. Band edges are those of the unstrained bulk crystals in HSE06, plus any spin–orbit shift from r²SCAN in VASP, lined up by the atoms' potentials in each slab's middle, and followed to the interface along any field there.", "check_against_measurements": {"summary": "The valence offsets were compared with published measurements on 103 pairs, whatever face was measured, and the conduction offsets on 40, many of them derived from measured gaps. They were 0.91 and 0.93 eV off (root mean square). Half of the valence offsets were within 0.38 eV, but 19 missed by over 1 eV, and the worst by 3.9 eV. Sorted afterwards, those with a face that is said to be made neutral by a partly filled plane, or with a warning of a field, did no better than predicting no change, and those with a gap of over 6 eV were about 1.2 eV off. The work and the dipole are unchecked. About a fifth of the library was added after this comparison: most of its magnets, ordered alloys and semimetals, every crystal of over 24 atoms, and those with Pr, Nd or a noble gas.", "properties": {"valence offset": {"bar": "missed, with a mean error in a change of 0.92 eV, against a bar of 0.35 and 1.76 for predicting no change", "least_change_taken_as_resolved": "0.95 eV"}, "conduction offset": {"bar": "missed, with a mean error in a change of 0.70 eV, against a bar of 0.35 and 1.42 for predicting no change", "least_change_taken_as_resolved": "0.95 eV"}}}, "known_limit": "Where our DFT code holds a lanthanide's 4f shell in the core, it uses pslibrary's PAW files with an added f projector. That projector was set by agreement with VASP, so a repeat in VASP isn't wholly independent.", "warnings": ["The 4f electrons of Ho are held in the core, as for a trivalent atom, by pslibrary's PAW files with an added f projector that was set by agreement with VASP.", "Nothing tests how far the two crystals would react in time, or whether this interface could be grown. Other faces, endings or oxygen contents can give very different values."], "caution": "Some of these results are doubtful; see the notes after them.", "substrate": {"formula": "BeO2H2", "space_group": "P2_12_12_1", "lattice_lengths_A": [4.432, 4.564, 6.957], "face": "(001)", "cells_in_the_ending": 1, "outer_planes_before_relaxing": "H, O at 0.4 Å, Be at 1.1 Å, OH at 1.6 Å (the cut goes through a plane of O₂H, and leaves it partly filled, with O)", "on_the_relaxed_bare_face": "each element's outermost atom lies at a depth of 0.0 Å for H, 0.5 Å for O and 1.4 Å for Be", "hse06_gap_eV": 7.6, "r2scan_rvv10_gap_without_spin_orbit_coupling_eV": 6.24, "spin_orbit_coupling_included": false, "bare_ionisation_energy_eV": 8.37, "bare_electron_affinity_eV": 0.77}, "film": {"formula": "HoAuSn", "space_group": "F-43m", "lattice_lengths_A": [6.638, 6.638, 6.638], "face": "(110)", "cells_in_the_ending": 1, "outer_planes_before_relaxing": "HoAuSn, HoAuSn at 2.3 Å", "on_the_relaxed_bare_face": "each element's outermost atom lies at a depth of 0.0 Å for Sn, 0.2 Å for Ho and 0.3 Å for Au", "note": "The lattice lengths are the unstrained crystal's, and the bare levels the strained film's.", "hse06_gap_eV": 0.04, "r2scan_rvv10_gap_without_spin_orbit_coupling_eV": 0.12, "spin_orbit_coupling_included": true, "bare_ionisation_energy_eV": 3.9, "bare_electron_affinity_eV": 3.86}, "fit": "2 cells of HoAuSn(110) on 3 of BeO₂H₂(001), with [1-10] along [010], in 60.7 Å² and 210 atoms; the film is strained by +0.1% and −2.8% in the plane and +1.1% along its normal", "values": {"valence_offset_eV": 5.68, "conduction_offset_eV": -1.88, "work_of_separation_J_per_m2": 0.93, "shortest_distance_across_A": 2.22, "interface_dipole_eV": 1.22, "alignment": "straddling (type I), with the lower conduction edge in HoAuSn and the higher valence edge in HoAuSn"}, "standard_errors": {}, "definitions": {"valence_offset_eV": "The film's valence edge less the substrate's.", "conduction_offset_eV": "The film's conduction edge less the substrate's.", "work_of_separation_J_per_m2": "The energy to part the interface into two relaxed slabs, with the film still strained.", "shortest_distance_across_A": "The shortest distance between an atom of the substrate and one of the film.", "interface_dipole_eV": "How far joining raises the film's levels against the substrate's, from where a common vacuum level puts them."}, "search": ["the learned potential PET-MAD, with D3's dispersion, relaxed 32 placings of 2 pairs of endings, and has a work of separation of 0.92 J/m² for this one", "BeO₂H₂ ends, before relaxing and in one cell of its face, in H, O at 0.4 Å, Be at 1.1 Å, OH at 1.6 Å (the cut goes through a plane of O₂H, and leaves it partly filled, with O)", "HoAuSn ends, before relaxing and in one cell of its face, in HoAuSn, HoAuSn at 2.3 Å", "the potential has no spin, and was given Y in place of Ho"], "other_endings": ["in the same DFT with BeO₂H₂ ending in OH, Be at 0.5 Å, OH at 1.2 Å, OH at 1.6 Å, which ranks 0.20 J/m² behind: valence offset +5.94 eV, conduction offset −1.62 eV, dipole +1.17 eV and work of separation 0.68 J/m², with a bare ionisation energy of 8.68 eV for BeO₂H₂ and Ho–O nearest across (its joined cell's furthest atom, of O, moved 1.24 Å; less sure, for next to no gap in the joined cell and a rearranged joined cell)"], "bonding": "shortest distance across 2.22 Å (Ho–O, the film's atom first); contacts within 1.17 times their covalent radii and 0.7 Å of both atoms' shortest: Ho–O 4.9 per nm² at 2.22–2.39 Å, Ho–H 1.6 per nm² at 2.48 Å", "structure": {"cell_A": [[0.0, 4.564, 0.0], [-13.296, 0.0, 0.0], [0.0, 0.0, 56.0]], "symbols": "H O Be H O O H Be H O O H Be H O O H Be H O O H Be H O O H Be H O O H Be H O O H Be H O O H Be H O O H Be O H H O Be H O O H Be H O O H Be H O O H Be H O O H Be H O O H Be H O O H Be H O O H Be H O O H Be H O O H Be O H H O Be H O O H Be H O O H Be H O O H Be H O O H Be H O O H Be H O O H Be H O O H Be H O O H Be H O O H Be O H Ho Au Sn Ho Au Sn Ho Au Sn Ho Au Sn Ho Au Sn Ho Au Sn Ho Au Sn Ho Au Sn Ho Au Sn Ho Au Sn Ho Au Sn Ho Au Sn Ho Au Sn Ho Au Sn Ho Au Sn Ho Au Sn Ho Au Sn Ho Au Sn Ho Au Sn Ho Au Sn", "substrate_atoms": 150, "positions_from_the_learned_potential_A": [[-8.19, 1.94, 7.35], [-7.41, 1.76, 7.88], [-6.97, 2.91, 8.75], [-7.76, 0.42, 8.67], [-7.88, 4.1, 9.11], [-5.72, 2.71, 9.66], [-5.45, 1.79, 9.79], [-4.52, 3.68, 10.22], [-7.2, 2.58, 11.0], [-5.13, 0.41, 10.96], [-8.12, 2.69, 11.29], [-6.04, 0.32, 11.29], [-8.71, 1.35, 11.99], [-7.67, 4.07, 12.39], [-7.47, 0.45, 12.54], [-5.25, 1.83, 13.21], [-5.46, 2.77, 13.36], [-6.49, 0.92, 13.76], [-8.28, 1.95, 14.36], [-5.91, 4.15, 14.47], [-7.39, 1.87, 14.76], [-5.02, 4.23, 14.87], [-6.81, 3.2, 15.47], [-7.84, 0.49, 15.86], [-8.04, 4.11, 16.02], [-5.83, 2.74, 16.69], [-5.62, 1.79, 16.84], [-4.59, 3.65, 17.23], [-7.23, 2.61, 17.84], [-5.17, 0.41, 17.95], [-8.12, 2.69, 18.24], [-6.06, 0.33, 18.35], [-8.71, 1.37, 18.95], [-7.67, 4.07, 19.34], [-7.47, 0.45, 19.49], [-5.25, 1.83, 20.17], [-5.48, 2.77, 20.27], [-6.49, 0.92, 20.71], [-8.22, 1.99, 21.46], [-5.88, 4.16, 21.43], [-7.31, 1.88, 21.79], [-4.97, 4.28, 21.73], [-6.68, 3.2, 22.48], [-7.64, 0.5, 22.96], [-7.87, 4.12, 23.1], [-5.65, 2.78, 23.71], [-6.14, 2.49, 24.5], [-4.31, 3.42, 24.11], [-3.6, 3.28, 25.5], [-4.19, 2.83, 26.13], [-3.76, 1.94, 7.35], [-2.98, 1.76, 7.88], [-2.54, 2.91, 8.75], [-3.33, 0.42, 8.67], [-3.44, 4.1, 9.11], [-1.29, 2.71, 9.66], [-1.02, 1.79, 9.79], [-0.09, 3.68, 10.22], [-2.76, 2.58, 11.0], [-0.7, 0.41, 10.96], [-3.68, 2.69, 11.29], [-1.61, 0.32, 11.29], [-4.28, 1.35, 11.99], [-3.24, 4.07, 12.39], [-3.04, 0.45, 12.54], [-0.82, 1.83, 13.21], [-1.02, 2.77, 13.36], [-2.06, 0.92, 13.76], [-3.85, 1.95, 14.36], [-1.48, 4.15, 14.47], [-2.96, 1.87, 14.76], [-0.58, 4.23, 14.87], [-2.37, 3.2, 15.47], [-3.41, 0.49, 15.86], [-3.61, 4.11, 16.02], [-1.4, 2.74, 16.69], [-1.19, 1.79, 16.84], [-0.16, 3.65, 17.23], [-2.8, 2.61, 17.84], [-0.74, 0.41, 17.95], [-3.69, 2.69, 18.24], [-1.63, 0.33, 18.35], [-4.27, 1.37, 18.95], [-3.24, 4.07, 19.34], [-3.04, 0.45, 19.49], [-0.82, 1.83, 20.17], [-1.03, 2.77, 20.24], [-2.04, 0.91, 20.66], [-3.82, 1.97, 21.31], [-1.44, 4.14, 21.35], [-2.95, 1.81, 21.73], [-0.53, 4.26, 21.65], [-2.23, 3.12, 22.36], [-3.38, 0.45, 22.65], [-3.45, 4.08, 22.97], [-1.13, 2.66, 23.44], [-1.24, 1.81, 23.93], [-0.36, 3.86, 24.06], [-1.42, 0.38, 24.59], [-2.2, 0.09, 24.08], [-12.62, 1.94, 7.35], [-11.84, 1.76, 7.88], [-11.4, 2.91, 8.75], [-12.19, 0.42, 8.67], [-12.31, 4.1, 9.11], [-10.15, 2.71, 9.66], [-9.88, 1.79, 9.79], [-8.95, 3.68, 10.22], [-11.63, 2.58, 11.0], [-9.56, 0.41, 10.96], [-12.55, 2.69, 11.29], [-10.47, 0.32, 11.29], [-13.14, 1.35, 11.99], [-12.1, 4.07, 12.39], [-11.9, 0.45, 12.54], [-9.68, 1.83, 13.21], [-9.89, 2.77, 13.36], [-10.92, 0.92, 13.76], [-12.71, 1.95, 14.36], [-10.34, 4.15, 14.47], [-11.82, 1.87, 14.76], [-9.45, 4.23, 14.87], [-11.24, 3.2, 15.47], [-12.27, 0.49, 15.86], [-12.48, 4.11, 16.02], [-10.26, 2.74, 16.69], [-10.06, 1.79, 16.84], [-9.02, 3.65, 17.23], [-11.66, 2.61, 17.84], [-9.6, 0.41, 17.95], [-12.56, 2.69, 18.24], [-10.5, 0.33, 18.35], [-13.14, 1.37, 18.95], [-12.1, 4.07, 19.34], [-11.9, 0.45, 19.49], [-9.68, 1.83, 20.17], [-9.9, 2.77, 20.24], [-10.95, 0.96, 20.71], [-12.73, 2.0, 21.41], [-10.39, 4.22, 21.48], [-11.82, 1.92, 21.76], [-9.45, 4.3, 21.68], [-11.21, 3.2, 22.49], [-12.15, 0.55, 23.03], [-12.37, 4.17, 23.22], [-10.06, 2.68, 23.52], [-10.04, 1.8, 23.93], [-9.12, 3.81, 23.94], [-9.71, 0.38, 24.81], [-10.64, 0.2, 25.06], [-12.31, 2.8, 48.45], [-10.48, 0.52, 48.46], [-8.86, 2.8, 48.65], [-8.99, 0.52, 46.09], [-0.64, 2.8, 46.06], [-12.27, 0.52, 46.07], [-12.28, 2.8, 43.67], [-10.58, 0.52, 43.67], [-8.91, 2.8, 43.67], [-8.96, 0.52, 41.3], [-0.61, 2.8, 41.3], [-12.24, 0.52, 41.3], [-12.28, 2.8, 38.92], [-10.58, 0.52, 38.92], [-8.91, 2.8, 38.92], [-8.96, 0.52, 36.55], [-0.61, 2.8, 36.55], [-12.24, 0.52, 36.55], [-12.28, 2.8, 34.18], [-10.58, 0.52, 34.18], [-8.91, 2.8, 34.18], [-8.96, 0.52, 31.8], [-0.61, 2.8, 31.8], [-12.24, 0.52, 31.8], [-12.23, 2.79, 29.47], [-10.54, 0.52, 29.41], [-8.89, 2.82, 29.39], [-8.96, 0.61, 26.95], [-0.43, 2.69, 27.13], [-12.23, 0.44, 27.05], [-5.66, 2.8, 48.45], [-3.83, 0.52, 48.46], [-2.21, 2.8, 48.65], [-2.34, 0.52, 46.09], [-7.29, 2.8, 46.06], [-5.62, 0.52, 46.07], [-5.63, 2.8, 43.67], [-3.94, 0.52, 43.67], [-2.26, 2.8, 43.67], [-2.31, 0.52, 41.3], [-7.26, 2.8, 41.3], [-5.59, 0.52, 41.3], [-5.63, 2.8, 38.92], [-3.94, 0.52, 38.92], [-2.26, 2.8, 38.92], [-2.31, 0.52, 36.55], [-7.26, 2.8, 36.55], [-5.59, 0.52, 36.55], [-5.63, 2.8, 34.18], [-3.94, 0.52, 34.18], [-2.26, 2.8, 34.18], [-2.31, 0.52, 31.8], [-7.26, 2.8, 31.8], [-5.59, 0.52, 31.8], [-5.6, 2.82, 29.44], [-3.86, 0.52, 29.31], [-2.25, 2.78, 29.34], [-2.28, 0.32, 26.72], [-7.2, 2.9, 27.03], [-5.71, 0.62, 27.09]], "relaxed_positions_A": [[-8.19, 1.94, 7.35], [-7.41, 1.76, 7.88], [-6.97, 2.91, 8.75], [-7.76, 0.42, 8.67], [-7.88, 4.1, 9.11], [-5.72, 2.71, 9.66], [-5.45, 1.79, 9.79], [-4.52, 3.68, 10.22], [-7.2, 2.58, 11.0], [-5.13, 0.41, 10.96], [-8.12, 2.69, 11.29], [-6.04, 0.32, 11.29], [-8.71, 1.35, 11.99], [-7.67, 4.07, 12.39], [-7.47, 0.45, 12.54], [-5.25, 1.83, 13.21], [-5.46, 2.77, 13.36], [-6.49, 0.92, 13.76], [-8.28, 1.95, 14.36], [-5.91, 4.15, 14.47], [-7.39, 1.87, 14.76], [-5.02, 4.23, 14.87], [-6.81, 3.2, 15.47], [-7.84, 0.49, 15.86], [-8.04, 4.11, 16.02], [-5.83, 2.74, 16.69], [-5.62, 1.79, 16.84], [-4.59, 3.65, 17.23], [-7.23, 2.61, 17.84], [-5.17, 0.41, 17.95], [-8.12, 2.69, 18.24], [-6.06, 0.33, 18.35], [-8.71, 1.37, 18.95], [-7.67, 4.07, 19.34], [-7.47, 0.45, 19.49], [-5.25, 1.83, 20.17], [-5.46, 2.77, 20.33], [-6.49, 0.92, 20.73], [-8.23, 1.97, 21.48], [-5.87, 4.15, 21.43], [-7.31, 1.88, 21.78], [-4.98, 4.27, 21.79], [-6.7, 3.2, 22.51], [-7.66, 0.48, 23.0], [-7.93, 4.11, 23.05], [-5.66, 2.79, 23.7], [-6.11, 2.38, 24.47], [-4.33, 3.43, 24.19], [-3.46, 3.0, 25.41], [-4.08, 2.54, 26.02], [-3.76, 1.94, 7.35], [-2.98, 1.76, 7.88], [-2.54, 2.91, 8.75], [-3.33, 0.42, 8.67], [-3.44, 4.1, 9.11], [-1.29, 2.71, 9.66], [-1.02, 1.79, 9.79], [-0.09, 3.68, 10.22], [-2.76, 2.58, 11.0], [-0.7, 0.41, 10.96], [-3.68, 2.69, 11.29], [-1.61, 0.32, 11.29], [-4.28, 1.35, 11.99], [-3.24, 4.07, 12.39], [-3.04, 0.45, 12.54], [-0.82, 1.83, 13.21], [-1.02, 2.77, 13.36], [-2.06, 0.92, 13.76], [-3.85, 1.95, 14.36], [-1.48, 4.15, 14.47], [-2.96, 1.87, 14.76], [-0.58, 4.23, 14.87], [-2.37, 3.2, 15.47], [-3.41, 0.49, 15.86], [-3.61, 4.11, 16.02], [-1.4, 2.74, 16.69], [-1.19, 1.79, 16.84], [-0.16, 3.65, 17.23], [-2.8, 2.61, 17.84], [-0.74, 0.41, 17.95], [-3.69, 2.69, 18.24], [-1.63, 0.33, 18.35], [-4.27, 1.37, 18.95], [-3.24, 4.07, 19.34], [-3.04, 0.45, 19.49], [-0.82, 1.83, 20.17], [-1.01, 2.77, 20.3], [-2.04, 0.91, 20.69], [-3.82, 1.96, 21.33], [-1.44, 4.14, 21.38], [-2.94, 1.82, 21.74], [-0.55, 4.27, 21.74], [-2.24, 3.12, 22.4], [-3.42, 0.44, 22.73], [-3.48, 4.07, 23.01], [-1.12, 2.66, 23.45], [-1.26, 1.84, 23.98], [-0.34, 3.86, 24.12], [-1.44, 0.36, 24.61], [-2.22, 0.1, 24.08], [-12.62, 1.94, 7.35], [-11.84, 1.76, 7.88], [-11.4, 2.91, 8.75], [-12.19, 0.42, 8.67], [-12.31, 4.1, 9.11], [-10.15, 2.71, 9.66], [-9.88, 1.79, 9.79], [-8.95, 3.68, 10.22], [-11.63, 2.58, 11.0], [-9.56, 0.41, 10.96], [-12.55, 2.69, 11.29], [-10.47, 0.32, 11.29], [-13.14, 1.35, 11.99], [-12.1, 4.07, 12.39], [-11.9, 0.45, 12.54], [-9.68, 1.83, 13.21], [-9.89, 2.77, 13.36], [-10.92, 0.92, 13.76], [-12.71, 1.95, 14.36], [-10.34, 4.15, 14.47], [-11.82, 1.87, 14.76], [-9.45, 4.23, 14.87], [-11.24, 3.2, 15.47], [-12.27, 0.49, 15.86], [-12.48, 4.11, 16.02], [-10.26, 2.74, 16.69], [-10.06, 1.79, 16.84], [-9.02, 3.65, 17.23], [-11.66, 2.61, 17.84], [-9.6, 0.41, 17.95], [-12.56, 2.69, 18.24], [-10.5, 0.33, 18.35], [-13.14, 1.37, 18.95], [-12.1, 4.07, 19.34], [-11.9, 0.45, 19.49], [-9.68, 1.83, 20.17], [-9.87, 2.77, 20.31], [-10.95, 0.96, 20.72], [-12.75, 1.97, 21.4], [-10.38, 4.21, 21.46], [-11.83, 1.93, 21.71], [-9.46, 4.31, 21.75], [-11.23, 3.2, 22.48], [-12.17, 0.54, 23.04], [-12.42, 4.17, 23.15], [-10.08, 2.67, 23.48], [-10.08, 1.82, 23.96], [-9.13, 3.78, 23.97], [-9.72, 0.37, 24.8], [-10.67, 0.2, 25.08], [-12.41, 2.71, 48.25], [-10.58, 0.43, 48.27], [-8.96, 2.71, 48.46], [-9.09, 0.43, 45.9], [-0.75, 2.71, 45.87], [-12.38, 0.43, 45.88], [-12.38, 2.71, 43.48], [-10.69, 0.43, 43.48], [-9.02, 2.72, 43.48], [-9.06, 0.43, 41.11], [-0.71, 2.72, 41.11], [-12.34, 0.43, 41.11], [-12.38, 2.71, 38.73], [-10.69, 0.43, 38.73], [-9.02, 2.72, 38.73], [-9.06, 0.43, 36.36], [-0.71, 2.72, 36.36], [-12.34, 0.43, 36.36], [-12.38, 2.71, 33.99], [-10.69, 0.43, 33.99], [-9.02, 2.72, 33.99], [-9.06, 0.43, 31.61], [-0.71, 2.72, 31.61], [-12.34, 0.43, 31.61], [-12.37, 2.7, 29.27], [-10.68, 0.43, 29.27], [-9.04, 2.74, 29.26], [-9.01, 0.53, 26.89], [-0.62, 2.56, 27.04], [-12.37, 0.33, 26.86], [-5.77, 2.71, 48.25], [-3.93, 0.43, 48.27], [-2.31, 2.71, 48.46], [-2.44, 0.43, 45.9], [-7.39, 2.71, 45.87], [-5.73, 0.43, 45.88], [-5.74, 2.71, 43.48], [-4.04, 0.43, 43.48], [-2.37, 2.72, 43.48], [-2.41, 0.43, 41.11], [-7.36, 2.72, 41.11], [-5.69, 0.43, 41.11], [-5.74, 2.71, 38.73], [-4.04, 0.43, 38.73], [-2.37, 2.72, 38.73], [-2.41, 0.43, 36.36], [-7.36, 2.72, 36.36], [-5.69, 0.43, 36.36], [-5.74, 2.71, 33.99], [-4.04, 0.43, 33.99], [-2.37, 2.72, 33.99], [-2.41, 0.43, 31.61], [-7.36, 2.72, 31.61], [-5.69, 0.43, 31.61], [-5.74, 2.72, 29.23], [-4.02, 0.42, 29.22], [-2.41, 2.68, 29.23], [-2.48, 0.22, 26.68], [-7.35, 2.82, 26.94], [-5.72, 0.52, 26.76]], "largest_force_eV_per_A": 0.039}, "notes_on_the_results": {"warnings": ["BeO₂H₂'s bare levels, and so the dipole, are those of its partly filled plane, and may be far from a real surface's. So may the line-up, where the crystals hardly bond.", "r²SCAN all but closes HoAuSn's gap, so its edges are less sure.", "The joined cell has next to no gap in r²SCAN, so the offsets depend on how the states there are filled.", "The joined cell has rearranged, moving an atom of H in BeO₂H₂ by 3.2 Å, and another search could end elsewhere."]}, "run_times": ["structure search with the learned potential PET-MAD and D3 (210 atoms): 1,053 s on 16 vCPUs (AMD EPYC).", "r²SCAN+rVV10 potentials and edges of a bulk crystal in our DFT code, 2 runs (3 to 20 atoms): 5 to 7 s each on 16 vCPUs (AMD EPYC).", "HSE06 band edges of a bulk crystal in our DFT code (20 atoms): 13 s on 16 vCPUs (Intel Xeon).", "HSE06 band edges of a bulk crystal in our DFT code (3 atoms): 20 s on 16 vCPUs (AMD EPYC).", "r²SCAN+rVV10 relaxation of a slab in our DFT code, 5 runs (60 to 210 atoms): 65 to 1,288 s each on 16 vCPUs (AMD EPYC, Intel Xeon).", "r²SCAN+rVV10 single point of a slab in our DFT code, 5 runs (60 to 210 atoms): 33 to 268 s each on 16 vCPUs (AMD EPYC)."]}